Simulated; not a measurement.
{"material": "P6₃/mmc Os(10-11) on R3m KBrO₃(11-20)", "family": "metals on semiconductors and insulators", "design": {"substrate": "KBrO3", "film": "Os", "fit": 1}, "method": "One abrupt interface between two stoichiometric slabs in vacuum, at 0 K, with the film strained to the substrate. Indices are on the axes of each space group's standard setting. Each crystal was relaxed beforehand in r²SCAN+rVV10 in VASP. The learned potential PET-MAD ranked its faces and endings, and with D3 chose the arrangement, and but for magnetic metals and some other magnets set the film's thinning and inner displacements and each slab's far face, which DFT holds as they are. r²SCAN+rVV10 in our DFT code (PAW, 480 eV, dipole correction) relaxed up to 6 Å on each side of the interface, and the same atoms of each slab alone, for up to three pairs of endings. The values are those of the pair with the highest work of separation less the cost of its two cuts, which is the potential's less what the bare slabs gain in DFT. Band edges are those of the unstrained bulk crystals in HSE06, plus any spin–orbit shift from r²SCAN in VASP, lined up by the atoms' potentials in each slab's middle, and followed to the interface along any field there.", "check_against_measurements": {"summary": "The barriers were compared with published measurements on 249 pairs, whatever face was measured and with a pair's two barriers related by its measured gap, and were 0.45 eV off for electrons and 0.53 for holes (root mean square), with the largest misses on wide gaps. Their differences between two substrates under one metal beat predicting none, though for electrons only narrowly without the gaps of over 5 eV, but those between two metals on one substrate didn't: they were 0.44 eV off against 0.38, though 70% of those measured at 0.2 eV or more had the right sign. The works were compared with those of 62 pairs, mostly from liquid drops on ceramics or glass and then raised by 28% (the median by which the solid metals' calculated surface energies exceed their liquids' measured surface tensions), and were 0.76 J/m² too high on average, most of all on nitrides, SiC and diamond, and their differences were worse than predicting none (1.04 against 0.54 J/m²). The dipole is unchecked. Where two metals' barriers were calculated to differ by 0.65 eV or more, the measured difference was typically a third of that, so a ranking of metals is the calculation's, and may not hold in real contacts. The 25 electron barriers that were calculated at 0.6 eV or less, with 1.5 eV or more for holes, were 0.5 eV too low on average. About a fifth of the library was added after this comparison: most of its magnets, ordered alloys and semimetals, every crystal of over 24 atoms, and those with Pr, Nd or a noble gas. Eleven electron barriers with those metals, seven of them Cr's, were then 0.77 eV off, or 0.43 without Cr on BN, which was 2.2 eV too low. Three more were stopped unfinished.", "properties": {"electron barrier": {"bar": "missed, with an error in a change of substrate of 0.63 eV, against a bar of 0.40 and 1.31 for predicting no change", "least_change_taken_as_resolved": "0.65 eV"}, "hole barrier": {"bar": "missed, with an error in a change of substrate of 0.80 eV, against a bar of 0.40 and 1.71 for predicting no change", "least_change_taken_as_resolved": "0.8 eV"}}, "failed": {"a barrier's change between two metals on one substrate": "an error of 0.44 eV, against a bar of 0.40 and 0.38 for predicting no change", "work of separation": "an error in a change of 1.04 J/m², against a bar of 0.45 and 0.54 for predicting no change"}}, "known_limit": "Against measurements of liquid metals on crystals with a gap, this method's works of separation did worse than predicting no change. They are those of ideal, clean faces, and can be many times the measured ones, above all on diamond, SiC and nitrides.", "warnings": ["Nothing tests how far the two crystals would react in time, or whether this interface could be grown. Other faces, endings or oxygen contents can give very different values."], "caution": "Some of these results are doubtful; see the notes after them.", "substrate": {"formula": "KBrO3", "space_group": "R3m", "lattice_lengths_A": [5.903, 5.903, 7.981], "face": "(11-20)", "cells_in_the_ending": 1, "outer_planes_before_relaxing": "O, KBrO at 1.3 Å, O at 2.6 Å, O at 3.0 Å", "on_the_relaxed_bare_face": "each element's outermost atom lies at a depth of 0.0 Å for O, 0.9 Å for Br and 1.2 Å for K", "hse06_gap_eV": 4.78, "r2scan_rvv10_gap_without_spin_orbit_coupling_eV": 3.89, "spin_orbit_coupling_included": true, "bare_ionisation_energy_eV": 7.2, "bare_electron_affinity_eV": 2.41}, "film": {"formula": "Os", "space_group": "P6_3/mmc", "lattice_lengths_A": [2.728, 2.728, 4.315], "face": "(10-11)", "cells_in_the_ending": 1, "outer_planes_before_relaxing": "Os, Os at 0.3 Å, Os at 2.1 Å, Os at 2.4 Å", "note": "The lattice lengths are the unstrained crystal's, and the bare levels the strained film's.", "bare_work_function_eV": 5.38}, "fit": "4 cells of Os(10-11) on 2 of KBrO₃(11-20), with [01-1-1] along [1-102], in 54.4 Å² and 118 atoms; the film is strained by +3.1% and −1.7% in the plane and −0.2% along its normal", "values": {"electron_barrier_eV": 2.12, "hole_barrier_eV": 2.66, "work_of_separation_J_per_m2": 3.66, "shortest_distance_across_A": 1.73, "interface_dipole_eV": 0.84}, "standard_errors": {}, "definitions": {"electron_barrier_eV": "The substrate's conduction edge less the Fermi level.", "hole_barrier_eV": "The Fermi level less the substrate's valence edge.", "work_of_separation_J_per_m2": "The energy to part the interface into two relaxed slabs, with the film still strained.", "shortest_distance_across_A": "The shortest distance between an atom of the substrate and one of the film.", "interface_dipole_eV": "How far joining raises the film's levels against the substrate's, from where a common vacuum level puts them."}, "search": ["the learned potential PET-MAD, with D3's dispersion, relaxed 32 placings, and has a work of separation of 3.57 J/m² for this one", "KBrO₃ ends, before relaxing and in one cell of its face, in O, KBrO at 1.3 Å, O at 2.6 Å, O at 3.0 Å", "Os ends, before relaxing and in one cell of its face, in Os, Os at 0.3 Å, Os at 2.1 Å, Os at 2.4 Å"], "other_endings": [], "bonding": "shortest distance across 1.73 Å (Os–O, the film's atom first); contacts within 1.17 times their covalent radii and 0.7 Å of both atoms' shortest: Os–O 14.7 per nm² at 1.73–2.10 Å, Os–Br 1.8 per nm² at 2.58 Å", "structure": {"cell_A": [[0.587, 6.291, 0.0], [-8.647, 0.0, 0.0], [0.0, 0.0, 46.08]], "symbols": "O K Br O O O K Br O O O K Br O O O K Br O O O K Br O O O K Br O O O K Br O O O K Br O O O K Br O O O K Br O O O K Br O O O K Br O O O K Br O O O K Br O O Os Os Os Os Os Os Os Os Os Os Os Os Os Os Os Os Os Os Os Os Os Os Os Os Os Os Os Os Os Os Os Os Os Os Os Os Os Os Os Os Os Os Os Os Os Os Os Os", "substrate_atoms": 70, "positions_from_the_learned_potential_A": [[-1.59, 4.87, 6.77], [0.51, 6.28, 7.95], [-1.78, 3.47, 7.65], [-0.26, 2.8, 7.77], [-2.09, 4.04, 9.18], [-2.33, 1.01, 9.49], [0.18, 3.01, 10.75], [-1.6, 6.27, 10.79], [0.02, 5.88, 10.8], [-2.36, 0.98, 12.12], [-2.07, 4.13, 12.44], [0.47, 6.15, 13.75], [-1.9, 3.1, 13.75], [-0.27, 2.72, 13.75], [-2.07, 4.13, 15.07], [-2.36, 0.98, 15.39], [0.18, 3.0, 16.7], [-1.61, 6.25, 16.7], [0.02, 5.87, 16.7], [-2.36, 0.98, 18.02], [-2.07, 4.13, 18.34], [0.47, 6.15, 19.66], [-1.9, 3.1, 19.66], [-0.27, 2.72, 19.66], [-2.07, 4.13, 20.97], [-2.36, 0.98, 21.29], [0.29, 3.24, 22.79], [-2.14, 0.07, 22.66], [0.08, 6.02, 22.64], [-2.3, 1.19, 23.89], [-1.12, 4.44, 25.12], [-8.58, 0.29, 25.33], [-1.73, 3.16, 26.22], [-6.9, 0.93, 27.47], [0.03, 5.74, 27.61], [-5.92, 4.87, 6.77], [-3.81, 6.28, 7.95], [-6.1, 3.47, 7.65], [-4.59, 2.8, 7.77], [-6.42, 4.04, 9.18], [-6.65, 1.01, 9.49], [-4.14, 3.01, 10.75], [-5.93, 6.27, 10.79], [-4.31, 5.88, 10.8], [-6.68, 0.98, 12.12], [-6.39, 4.13, 12.44], [-3.85, 6.15, 13.75], [-6.22, 3.1, 13.75], [-4.59, 2.72, 13.75], [-6.39, 4.13, 15.07], [-6.68, 0.98, 15.39], [-4.14, 3.0, 16.7], [-5.93, 6.25, 16.7], [-4.3, 5.87, 16.7], [-6.68, 0.98, 18.02], [-6.39, 4.13, 18.34], [-3.85, 6.15, 19.66], [-6.22, 3.1, 19.66], [-4.59, 2.72, 19.66], [-6.39, 4.13, 20.97], [-6.68, 0.98, 21.29], [-4.22, 2.98, 22.55], [-6.45, 0.08, 22.66], [-4.29, 5.82, 22.56], [-6.38, 1.24, 23.86], [-6.2, 4.52, 24.89], [-3.7, 5.78, 25.29], [-6.71, 3.51, 26.26], [-3.89, 1.48, 26.89], [-4.32, 4.77, 27.63], [-3.24, 5.58, 39.31], [-3.95, 1.87, 39.02], [-6.06, 2.35, 37.34], [-4.5, 0.23, 37.02], [-4.23, 2.22, 35.26], [-2.68, 0.11, 34.9], [-4.74, 0.54, 33.2], [-4.91, 3.14, 32.85], [-2.93, 0.41, 31.13], [-5.39, 1.46, 30.74], [-5.17, 3.54, 29.1], [-3.63, 1.41, 28.61], [-1.52, 0.86, 39.31], [-1.64, 3.44, 39.02], [-3.76, 3.92, 37.34], [-2.19, 1.81, 37.02], [-1.93, 3.79, 35.26], [-0.37, 1.68, 34.9], [-2.43, 2.11, 33.2], [-2.6, 4.71, 32.86], [-0.62, 2.0, 31.1], [-3.08, 3.01, 30.76], [-2.93, 5.1, 29.13], [-1.33, 2.98, 28.73], [-7.86, 2.44, 39.31], [-7.98, 5.01, 39.02], [-1.45, 5.49, 37.34], [0.12, 3.38, 37.02], [0.38, 5.36, 35.26], [-6.71, 3.25, 34.9], [-0.12, 3.69, 33.19], [-0.88, 0.0, 32.84], [-6.95, 3.57, 31.11], [-0.78, 4.61, 30.74], [-1.26, 0.45, 29.05], [-7.64, 4.45, 28.69], [-5.55, 4.01, 39.31], [-6.26, 0.3, 39.02], [-8.37, 0.78, 37.34], [-6.22, 4.95, 37.02], [-6.54, 0.64, 35.26], [-4.4, 4.83, 34.9], [-6.47, 5.26, 33.19], [-7.22, 1.57, 32.84], [-4.64, 5.12, 31.15], [-7.12, 6.16, 30.76], [-7.5, 1.91, 29.07], [-5.37, 6.11, 28.75]], "relaxed_positions_A": [[-1.59, 4.87, 6.77], [0.51, 6.28, 7.95], [-1.78, 3.47, 7.65], [-0.26, 2.8, 7.77], [-2.09, 4.04, 9.18], [-2.33, 1.01, 9.49], [0.18, 3.01, 10.75], [-1.6, 6.27, 10.79], [0.02, 5.88, 10.8], [-2.36, 0.98, 12.12], [-2.07, 4.13, 12.44], [0.47, 6.15, 13.75], [-1.9, 3.1, 13.75], [-0.27, 2.72, 13.75], [-2.07, 4.13, 15.07], [-2.36, 0.98, 15.39], [0.18, 3.0, 16.7], [-1.61, 6.25, 16.7], [0.02, 5.87, 16.7], [-2.36, 0.98, 18.02], [-2.07, 4.13, 18.34], [0.47, 6.15, 19.66], [-1.9, 3.1, 19.66], [-0.27, 2.72, 19.66], [-2.07, 4.13, 20.97], [-2.36, 0.98, 21.29], [0.35, 3.3, 22.94], [-2.14, 0.07, 22.66], [0.08, 6.04, 22.65], [-2.33, 1.19, 23.88], [-1.11, 4.49, 25.1], [-8.59, 0.38, 25.35], [-1.79, 3.25, 26.18], [-6.8, 0.96, 27.4], [0.01, 5.69, 27.55], [-5.92, 4.87, 6.77], [-3.81, 6.28, 7.95], [-6.1, 3.47, 7.65], [-4.59, 2.8, 7.77], [-6.42, 4.04, 9.18], [-6.65, 1.01, 9.49], [-4.14, 3.01, 10.75], [-5.93, 6.27, 10.79], [-4.31, 5.88, 10.8], [-6.68, 0.98, 12.12], [-6.39, 4.13, 12.44], [-3.85, 6.15, 13.75], [-6.22, 3.1, 13.75], [-4.59, 2.72, 13.75], [-6.39, 4.13, 15.07], [-6.68, 0.98, 15.39], [-4.14, 3.0, 16.7], [-5.93, 6.25, 16.7], [-4.3, 5.87, 16.7], [-6.68, 0.98, 18.02], [-6.39, 4.13, 18.34], [-3.85, 6.15, 19.66], [-6.22, 3.1, 19.66], [-4.59, 2.72, 19.66], [-6.39, 4.13, 20.97], [-6.68, 0.98, 21.29], [-4.22, 2.97, 22.58], [-6.45, 0.07, 22.66], [-4.29, 5.82, 22.54], [-6.37, 1.24, 23.84], [-6.31, 4.6, 24.84], [-3.78, 5.84, 25.28], [-6.75, 3.49, 26.18], [-3.85, 1.52, 26.87], [-4.31, 4.72, 27.57], [-3.25, 5.59, 39.26], [-3.96, 1.87, 38.97], [-6.08, 2.36, 37.29], [-4.51, 0.24, 36.97], [-4.25, 2.22, 35.21], [-2.69, 0.11, 34.86], [-4.75, 0.55, 33.15], [-4.92, 3.14, 32.81], [-2.91, 0.41, 31.09], [-5.37, 1.44, 30.69], [-5.13, 3.53, 29.09], [-3.54, 1.41, 28.57], [-1.53, 0.87, 39.26], [-1.65, 3.45, 38.97], [-3.77, 3.93, 37.29], [-2.2, 1.81, 36.97], [-1.94, 3.8, 35.21], [-0.38, 1.69, 34.86], [-2.44, 2.11, 33.15], [-2.59, 4.71, 32.82], [-0.59, 1.99, 31.08], [-3.05, 3.01, 30.71], [-2.96, 5.07, 29.09], [-1.29, 2.92, 28.69], [-7.87, 2.44, 39.26], [-7.99, 5.02, 38.97], [-1.46, 5.5, 37.29], [0.1, 3.39, 36.97], [0.37, 5.37, 35.21], [-6.72, 3.26, 34.86], [-0.12, 3.69, 33.14], [-0.88, -0.0, 32.8], [-6.95, 3.54, 31.07], [-0.8, 4.59, 30.68], [-1.19, 0.39, 29.04], [-7.62, 4.42, 28.63], [-5.56, 4.01, 39.26], [-6.27, 0.3, 38.97], [-8.38, 0.78, 37.29], [-6.23, 4.96, 36.97], [-6.55, 0.65, 35.21], [-4.42, 4.83, 34.86], [-6.48, 5.26, 33.15], [-7.21, 1.57, 32.8], [-4.62, 5.11, 31.12], [-7.09, 6.14, 30.72], [-7.48, 1.88, 29.03], [-5.39, 6.08, 28.71]], "largest_force_eV_per_A": 0.059}, "notes_on_the_results": {"warnings": ["The joined cell has rearranged, moving an atom of O in KBrO₃ by 3.3 Å, and another search could end elsewhere.", "The crystals have begun to react or mix, and the values include that. These atoms have lost at least half of their shortest bonds to their own crystal, and are bonded to the other: 2 Br of KBrO₃ (from O to Os) and 4 O of KBrO₃ (from Br to Os)."]}, "run_times": ["structure search with the learned potential PET-MAD and D3 (118 atoms): 428 s on 16 vCPUs (AMD EPYC).", "r²SCAN+rVV10 potentials and edges of a bulk crystal in our DFT code (5 atoms): 6 s on 16 vCPUs (AMD EPYC).", "HSE06 band edges of a bulk crystal in our DFT code (5 atoms): 13 s on 16 vCPUs (AMD EPYC).", "r²SCAN+rVV10 relaxation of a slab in our DFT code, 3 runs (48 to 118 atoms): 64 to 295 s each on 16 vCPUs (AMD EPYC, Intel Xeon).", "r²SCAN+rVV10 single point of a slab in our DFT code, 3 runs (48 to 118 atoms): 26 to 314 s each on 16 vCPUs (AMD EPYC, Intel Xeon)."]}